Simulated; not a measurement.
{"formula": "GeO", "space_group": "Pbcm", "property": "phonon spectrum", "method": {"name": "harmonic phonons by finite displacements in r²SCAN+rVV10", "program": "Our DFT code for the forces and phonopy 4.13 for the interpolation, with our own scripts for the force constants and sums", "known_error": "In our tests of r²SCAN, 11 of 136 crystals with a measured structure had an imaginary mode, and in 7 crystals whose lowest mode was at 20i to 73i cm⁻¹, VASP's lay within 9 cm⁻¹ of it."}, "notes": ["The force constants are from frozen waves at 9 distinct wavevectors, on a superlattice that is at least 13 Å across.", "The LO–TO splitting is from Born charges and ε∞ found by perturbation theory in our DFT code with r²SCAN.", "The optical frequencies at Γ are without the shift of the longitudinal modes.", "The zone's boundary is listed only where a wave doubles the cell.", "The dispersion's lines are in the reciprocal axes of the conventional cell, and run from Γ up to the wave that doubles the primitive cell. A point with * is interpolated, which is least sure for the lowest branches, and can make a real mode imaginary. At ζ = 0 the longitudinal modes have their shift for that direction. A mode with * that lies below the lowest calculated one may be the interpolation's own error.", "A negative frequency is an imaginary one.", "Wavevectors q are in the reciprocal axes of the conventional cell.", "The remaining notes are on the crystal's structure and ground state.", "The gap in r²SCAN+rVV10 is typically 20 to 30% too narrow, by our tests."], "caution": "Some of these results are doubtful; see the notes after them.", "structure": {"cell": {"a": 5.424, "b": 5.008, "c": 4.371}, "sites": [["Ge", "4d", 0.2164, 0.0269, 0.25], ["O", "4d", 0.1161, 0.3957, 0.25]], "relaxed_in": "r²SCAN+rVV10", "starting_structure": "a guess, made by putting other elements into another crystal's structure, and relaxing or resizing it with learned potentials"}, "values": {"has_imaginary_modes": true, "most_imaginary_frequency_cm-1": -260, "most_imaginary_at": "Γ", "highest_frequency_cm-1": 672, "optical_frequencies_at_gamma_cm-1": [-260, -167, -64, 68, 128, 163, 169, 186, 236, 253, 275, 347, 369, 379, 416, 433, 436, 470, 499, 565, 569], "highest_longitudinal_frequency_at_gamma_cm-1": 671, "frequencies_at_zone_boundary_cm-1": {"q = (1/2, 0, 0)": [-257, -172, -60, 17, 32, 58, 63, 139, 163, 168, 180, 228, 251, 275, 353, 367, 394, 414, 428, 444, 488, 499, 569, 670], "q = (0, 1/2, 0)": [-206, -206, -43, -43, 58, 58, 126, 126, 154, 154, 174, 174, 262, 262, 385, 385, 404, 404, 415, 415, 537, 537, 600, 600], "q = (1/2, 1/2, 0)": [-205, -205, -46, -46, 74, 74, 129, 129, 159, 159, 172, 172, 258, 258, 381, 381, 399, 399, 432, 432, 548, 548, 577, 577], "q = (1/2, 1/2, 1/2)": [47, 47, 47, 47, 137, 137, 137, 137, 216, 216, 216, 216, 338, 338, 338, 338, 374, 374, 374, 374, 577, 577, 577, 577], "q = (1/2, 0, 1/2)": [47, 47, 88, 88, 125, 125, 153, 153, 182, 182, 231, 231, 302, 302, 324, 324, 425, 425, 434, 434, 479, 479, 602, 602], "q = (0, 0, 1/2)": [48, 48, 99, 99, 125, 125, 142, 142, 183, 183, 234, 234, 302, 302, 328, 328, 419, 419, 442, 442, 481, 481, 579, 579], "q = (0, 1/2, 1/2)": [50, 50, 50, 50, 135, 135, 135, 135, 215, 215, 215, 215, 338, 338, 338, 338, 377, 377, 377, 377, 577, 577, 577, 577]}, "dispersion_cm-1": {"(ζ, 0, 0)": {"ζ = 0": [-260, -167, -64, 0, 0, 0, 68, 128, 163, 169, 186, 236, 253, 275, 347, 369, 379, 416, 433, 436, 488, 499, 569, 671], "ζ = 1/8*": [-260, -168, -64, 6, 12, 20, 67, 129, 163, 169, 185, 236, 252, 275, 348, 369, 382, 416, 434, 434, 488, 498, 569, 672], "ζ = 5/24*": [-260, -168, -63, 10, 19, 33, 66, 132, 163, 169, 183, 234, 252, 275, 349, 368, 386, 415, 433, 435, 488, 498, 569, 672], "ζ = 1/4*": [-260, -169, -62, 11, 22, 38, 65, 133, 163, 169, 183, 233, 252, 275, 350, 368, 388, 415, 432, 437, 488, 498, 569, 672], "ζ = 3/8*": [-259, -171, -60, 16, 29, 53, 63, 137, 163, 168, 181, 230, 251, 275, 352, 367, 393, 414, 429, 442, 488, 498, 570, 671], "ζ = 1/2": [-257, -172, -60, 17, 32, 58, 63, 139, 163, 168, 180, 228, 251, 275, 353, 367, 394, 414, 428, 444, 488, 499, 569, 670]}, "(0, ζ, 0)": {"ζ = 0": [-260, -167, -64, 0, 0, 0, 68, 129, 163, 169, 186, 236, 253, 275, 347, 369, 390, 416, 436, 470, 499, 565, 569, 615], "ζ = 1/8*": [-254, -167, -67, -15, 18, 35, 62, 127, 165, 169, 187, 223, 251, 275, 353, 372, 390, 412, 435, 464, 505, 556, 579, 613], "ζ = 1/4*": [-240, -172, -68, -16, 30, 58, 63, 127, 168, 169, 187, 194, 250, 273, 367, 377, 393, 402, 430, 449, 519, 545, 591, 607], "ζ = 3/8*": [-223, -188, -58, -21, 31, 72, 89, 136, 160, 165, 172, 181, 254, 269, 381, 385, 391, 401, 420, 432, 532, 539, 599, 601], "ζ = 1/2": [-206, -206, -43, -43, 58, 58, 126, 126, 154, 154, 174, 174, 262, 262, 385, 385, 404, 404, 415, 415, 537, 537, 600, 600]}, "(0, 0, ζ)": {"ζ = 0": [-167, -64, 0, 0, 0, 68, 128, 163, 169, 186, 236, 253, 275, 347, 369, 379, 408, 416, 433, 436, 470, 499, 565, 569], "ζ = 1/8*": [-147, -51, 11, 22, 40, 74, 127, 161, 169, 186, 243, 253, 272, 336, 366, 366, 415, 421, 428, 452, 466, 498, 569, 569], "ζ = 1/4*": [-81, 20, 34, 47, 71, 89, 129, 154, 167, 191, 253, 259, 261, 319, 341, 355, 425, 427, 434, 453, 466, 494, 572, 576], "ζ = 3/8*": [36, 47, 83, 91, 100, 103, 143, 144, 160, 209, 230, 249, 283, 311, 326, 340, 420, 434, 436, 441, 474, 488, 575, 580], "ζ = 1/2": [48, 48, 99, 99, 125, 125, 142, 142, 183, 183, 234, 234, 302, 302, 328, 328, 419, 419, 442, 442, 481, 481, 579, 579]}}, "density_of_states": {"bin_width_cm-1": 40, "percent_of_modes": [4, 9, 4, 9, 10, 5, 6, 2, 7, 7, 9, 3, 3, 4, 7, 2, 0], "percent_imaginary": 7.2}, "mean_frequency_cm-1": null, "zero_point_energy_meV_per_atom": null, "vibrational_entropy_J_per_K_mol_atoms": null, "isochoric_heat_capacity_J_per_K_mol_atoms": null}, "ground_state": {"method": "r²SCAN+rVV10", "program": "our DFT code", "energy_above_hull_meV_per_atom": 278, "magnetic_order": "none"}, "notes_on_the_results": {"notes": ["There are imaginary modes at 5 of the 9 wavevectors that were calculated. The lowest calculated mode is 260i cm⁻¹ at Γ. It has 82% of its kinetic energy on O and 18% on Ge, and moves the atoms mostly along c. O moves furthest. So the crystal would distort at 0 K.", "The sums over the modes don't count as values, since they need every mode to be real. With every imaginary mode, which is 7.2% of all, taken as a real one of the same size, the sums over the zone give a mean frequency of 277 cm⁻¹, a zero-point energy of 51.5 meV per atom, and at 298 K an entropy of 27.4 and a heat capacity of 20.8 J/(K·mol of atoms).", "The remaining notes are on the crystal's structure and ground state.", "Another structure of this formula, one built by analogy with a form of PbO, in space group Pca2_1, lies 108 meV per atom below the crystal."]}, "run_times": {"this_property": ["Our DFT code, r²SCAN+rVV10 single point, 9 runs (8 atoms, 128 k-points): 10 to 18 s each on 4 vCPUs (AMD EPYC), summing to 2.4 min.", "Our DFT code, r²SCAN+rVV10 single point, 36 runs: from 8 s (16 atoms, 64 k-points) to 27 s (32 atoms, 32 k-points) on 16 vCPUs (AMD EPYC), summing to 8.2 min.", "Our DFT code, r²SCAN DFPT permittivity and Born charges with their ground state (8 atoms, 72 k-points, further k-points of its own for the field's response): 20 s on 4 vCPUs (AMD EPYC).", "phonopy, phonon spectrum and thermal properties from given force constants (8 atoms): 2 s on 4 vCPUs (Intel Xeon).", "phonopy, phonon density of states from given force constants (8 atoms): 1 s on 4 vCPUs (Intel Xeon).", "phonopy, phonon dispersion from given force constants (8 atoms): 1 s on 4 vCPUs (Intel Xeon).", "Together these used 2.4 vCPU-hours."]}}